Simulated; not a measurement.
{"formula": "ZnTa2(P2O7)3", "space_group": "P2_1/c", "property": "Bader charges", "method": {"name": "r²SCAN, with Bader's analysis of the density", "program": "our DFT code", "known_error": "In our tests on over 100 crystals, our DFT code's and VASP's mean charges of an element differed by 0.01 e in the median, and by about 0.3 e at most, in perchlorates, where our DFT code's match a calculation with all the electrons."}, "notes": ["Sites are numbered by element in the order of the structure's list, and are given only where an element's atoms differ by 0.05 e or more.", "A Bader charge is not an oxidation state: in a salt it's usually smaller, and in an alloy it also counts how the atoms share the space.", "Our own script averages the atoms' charges, and gives any maximum of the density on a bond between two like atoms of a non-metal or metalloid to those atoms.", "The values leave out spin–orbit coupling.", "The remaining notes are on the crystal's structure and ground state.", "In a wide-gap oxide of Ti, V, Nb, Ta, Mo or W, the gap in r²SCAN is typically 0 to 15% below the measured edge of absorption, by our tests.", "With spin–orbit coupling a gap in r²SCAN is usually too narrow, so it needn't be nearer the real one than the gap without."], "caution": "The crystal's structure or ground state is in some doubt; see the notes after the results.", "values": {"mean_charges_e": {"Zn": 1.52, "Ta": 3.18, "P": 3.91, "O": -1.49}, "charges_of_unlike_sites_e": {"O1": -1.63, "O2": -1.45, "O3": -1.51, "O4": -1.51, "O5": -1.46, "O6": -1.45, "O7": -1.51, "O8": -1.46, "O9": -1.46, "O10": -1.46, "O11": -1.6}, "mean_basin_volumes_Å3": {"Zn": 8.4, "Ta": 8.9, "P": 2.8, "O": 16.3}}, "structure": {"cell": {"a": 6.539, "b": 7.908, "c": 16.585, "beta": 112.21}, "sites": [["Zn", "2a", 0, 0, 0], ["Ta", "4e", 0.2946, 0.0231, 0.3332], ["P", "4e", 0.1809, 0.6031, 0.3383], ["P", "4e", 0.206, 0.1168, 0.5194], ["P", "4e", 0.446, 0.6077, 0.6646], ["O", "2c", 0, 0, 0.5], ["O", "4e", -0.0074, 0.0775, 0.2553], ["O", "4e", 0.1392, 0.4996, 0.404], ["O", "4e", 0.1697, 0.2155, 0.05], ["O", "4e", 0.2035, 0.7049, 0.8558], ["O", "4e", 0.2421, 0.1146, 0.4327], ["O", "4e", 0.2729, 0.6354, 0.5779], ["O", "4e", 0.3576, 0.576, 0.737], ["O", "4e", 0.3874, 0.245, 0.3059], ["O", "4e", 0.399, 0.022, 0.5878], ["O", "4e", 0.4092, 0.5573, 0.3297]], "relaxed_in": "r²SCAN", "starting_structure": "a guess, made by putting other elements into another crystal's structure, and relaxing or resizing it with learned potentials"}, "ground_state": {"method": "r²SCAN", "program": "our DFT code", "energy_above_hull_meV_per_atom": 0, "magnetic_order": "none"}, "notes_on_the_results": {"notes": ["The basins leave out 3% of the cell, where the density is under 0.001 electrons per bohr³.", "The remaining notes are on the crystal's structure and ground state.", "The ground state's band edges weren't searched for again with spin–orbit coupling, so its gap with that may be too wide."]}, "run_times": {"this_property": ["Our DFT code, r²SCAN single point with Bader charges (60 atoms, 48 k-points): 61 s on 16 vCPUs (AMD EPYC)."]}}